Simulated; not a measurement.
{"title": "O dissolved in Ti₂AlC, between its sites and at its vacancies", "series": ["Light impurities in Ti₂AlC, at Al vacancies", "Light impurities in Ti₂AlC, at C vacancies", "Light impurities in Ti₂AlC, at Ti vacancies", "Light impurities in Ti₂AlC, between the sites", "O in conducting carbides, at vacancies", "O in conducting carbides, between the sites"], "method": "Plane-wave PAW DFT in VASP 6.6.1, in a neutral periodic cell of the ideal crystal, of fixed size, with no spin–orbit coupling. The supercells have no spin, though PBEsol tested the guest's main structures for a moment. The learned potentials PET-OMat-S 1.0 and PET-MAD-S 1.6 proposed structures and shaped the optimiser's steps, and give none of the values. r²SCAN relaxed them with quicker settings: a coarse 2×2×2 k-mesh, a smearing of 0.2 eV, a cutoff of 400 eV, and softer PAW datasets, some with fewer semicore shells. Those also gave the guest's force constants, by central differences with the host held still. Its final energies are single points at 500 eV, with the recommended or harder datasets, on a 5×5×4 mesh in the coarse mesh's density (Harris's energy), extrapolated from a smearing of 0.1 eV to none. For those each structure was given any symmetry that it had within 0.1 Å, and stretched to those datasets' lattice, which was relaxed at 800 eV. r²SCAN+rVV10, PBEsol and RPBE gave single points at those structures on the coarse mesh, stretched to each one's own lattice (for r²SCAN+rVV10 only to first order, by the pressure), and take r²SCAN's correction for the mesh and its force constants. Each relaxed its own gases and elements.", "search": "Each potential relaxed the guest from starts all over the crystal and within 2.8 Å of each vacancy, and shook the lowest forms. Forms with a neighbour of another element in the vacancy, and the guest at that neighbour's site, were also sought. r²SCAN screened the unlike low ones by single points, and relaxed the likeliest. A lower form can be missed, and the guest meets no other defect or guest. Twenty random cases were searched again, harder and from another seed but with the same potentials. They gave no lower interstitial, and one trap that was 0.04 eV lower. ", "definitions": "A solution energy is that of putting one guest atom in the crystal, in the lowest form found, and is positive where that costs energy. It's static unless it has the zero-point energies, of the guest and the gas alone. At a vacancy the guest may take the empty site or lie beside it, and the removed atom joins its own pure element (face-centred cubic Al; diamond; hexagonal close-packed Ti), so those energies are lower in a crystal that is poor in that element, and the sites are not for one equilibrium. A binding energy is that gained when an interstitial guest meets a vacancy that is already there. A solubility is the guests per host atom in equilibrium with 1 bar of each named gas, for an ideal gas and guests that don't meet. Above about −2 it only says how far the guest's activity must fall for the solution to be dilute, and any compound that the guest forms with the host would cap it. Values at a temperature count the guest's own harmonic vibrations and its equivalent places, but not the host's vibrations, expansion, melting or changes of phase, which can be worth a decade or two. A relaxation volume is the defect's swelling of the crystal at a fixed shape: the rise in the cell's pressure times its volume, over the bulk modulus for an even scaling of the perfect crystal. A free crystal's can differ much where the crystal is anisotropic or its atoms shift under pressure, and a small one even in sign. The strain energy is roughly what the even swelling would release, and hasn't been taken off.", "known_errors": "We found no sound measurement for this sort of guest and host, so these values are unchecked. In tests, a still finer mesh moved solution and binding energies by up to 0.07 eV (6%) in eight cases, harder datasets at 600 eV by up to 0.04 eV (1%) in six, and a self-consistent density moved five solution energies by up to 0.03 eV (1%). Seventeen metals' vacancies were within 3% of a second program's. The fine mesh's own correction can be 0.6 eV (20 to 60%), so the other methods, which borrow it, aren't wholly independent. The cell's size wasn't tested. Relaxation volumes come from the coarse mesh, and were up to 12% off for five interstitials, and probably about 20% for copper's vacancy, though one doubtful test gave 50%.", "host": {"name": "Ti₂AlC", "structure": "layered MAX phase", "space_group": "P6_3/mmc (194)", "r²SCAN lattice constants, Å": [3.057, 3.057, 13.713], "r²SCAN bulk modulus, under a uniform stretch with no relaxation, GPa": 170, "supercell": "128 sites, about 12 Å or more from their images", "formation energy, eV per atom": {"r²SCAN": -0.82, "r²SCAN+rVV10": -0.82, "PBEsol": -0.76, "RPBE": -0.73}, "r²SCAN mean Bader charges, e": {"Ti": 1.42, "Al": -0.82, "C": -2.02}}, "forms": {"as an interstitial": {"solution energy, eV": {"from O₂ gas": {"static": {"r²SCAN": -4.04, "r²SCAN+rVV10": -4.17, "PBEsol": -3.9, "RPBE": -3.29}, "with zero-point energies": {"r²SCAN": -4.02, "r²SCAN+rVV10": -4.15, "PBEsol": -3.87, "RPBE": -3.26}}, "from H₂O, leaving H₂": {"static": {"r²SCAN": -1.55, "r²SCAN+rVV10": -1.68, "PBEsol": -1.26, "RPBE": -0.92}, "with zero-point energies": {"r²SCAN": -1.78, "r²SCAN+rVV10": -1.91, "PBEsol": -1.48, "RPBE": -1.14}}}, "agreement": "r²SCAN, r²SCAN+rVV10, PBEsol and RPBE put the static solution energy from O₂ gas from -4.17 to -3.29 eV, a spread of 22% of r²SCAN's value.", "log₁₀ of the solubility in this form": {"under O₂": {"100 °C": {"r²SCAN": 49.2, "r²SCAN+rVV10": 50.9, "PBEsol": 47.2, "RPBE": 39.0}, "400 °C": {"r²SCAN": 25.0, "r²SCAN+rVV10": 25.9, "PBEsol": 23.9, "RPBE": 19.3}, "800 °C": {"r²SCAN": 13.8, "r²SCAN+rVV10": 14.4, "PBEsol": 13.1, "RPBE": 10.2}}, "under H₂O and H₂": {"100 °C": {"r²SCAN": 20.9, "r²SCAN+rVV10": 22.6, "PBEsol": 16.9, "RPBE": 12.2}, "400 °C": {"r²SCAN": 10.4, "r²SCAN+rVV10": 11.4, "PBEsol": 8.2, "RPBE": 5.6}, "800 °C": {"r²SCAN": 5.7, "r²SCAN+rVV10": 6.3, "PBEsol": 4.3, "RPBE": 2.7}}}, "r²SCAN's lowest form": {"form": "The guest lies 1.76 Å from the nearest site, which is one of Al.", "guest's nearest atoms' distances, Å": {"Al": [1.93, 1.93, 1.93], "Ti": [2.17, 2.17]}, "guest's Bader charge, e": -1.79, "guest's Bader volume, Å³": 12.5, "quanta of the guest's vibrations, meV": [44, 54, 54], "relaxation volume, Å³": -0.8, "strain energy of the fixed cell, eV": 0.0, "atoms around the guest (x y z from it, Å)": "Al -1.67 -0.96 0.00; Al 1.67 -0.96 0.00; Al 0.00 1.93 0.00; Ti 0.00 0.00 2.17; Ti 0.00 0.00 -2.17; Al 0.00 -3.53 0.00; Al -3.06 1.77 0.00; Al 3.06 1.77 0.00"}}, "at the Al vacancy": {"lone vacancy's formation energy, eV": {"r²SCAN": 3.06, "r²SCAN+rVV10": 3.17, "PBEsol": 3.02, "RPBE": 2.76}, "solution energy, with the making of the vacancy, eV": {"from O₂ gas": {"static": {"r²SCAN": -1.53, "r²SCAN+rVV10": -1.55, "PBEsol": -1.38, "RPBE": -1.11}, "with zero-point energies": {"r²SCAN": -1.5, "r²SCAN+rVV10": -1.52, "PBEsol": -1.35, "RPBE": -1.08}}, "from H₂O, leaving H₂": {"static": {"r²SCAN": 0.96, "r²SCAN+rVV10": 0.94, "PBEsol": 1.26, "RPBE": 1.26}, "with zero-point energies": {"r²SCAN": 0.73, "r²SCAN+rVV10": 0.71, "PBEsol": 1.04, "RPBE": 1.04}}}, "binding energy, eV": {"static": {"r²SCAN": 0.55, "r²SCAN+rVV10": 0.54, "PBEsol": 0.5, "RPBE": 0.58}, "with zero-point energies": {"r²SCAN": 0.55, "r²SCAN+rVV10": 0.54, "PBEsol": 0.5, "RPBE": 0.58}}, "agreement": "r²SCAN, r²SCAN+rVV10, PBEsol and RPBE put the static binding energy from 0.50 to 0.58 eV, a spread of 15% of r²SCAN's value.", "log₁₀ of the vacancies per host atom that would trap half of the guests": {"100 °C": {"r²SCAN": -8.3, "r²SCAN+rVV10": -8.2, "PBEsol": -7.6, "RPBE": -8.7}, "400 °C": {"r²SCAN": -5.0, "r²SCAN+rVV10": -5.0, "PBEsol": -4.6, "RPBE": -5.2}, "800 °C": {"r²SCAN": -3.5, "r²SCAN+rVV10": -3.5, "PBEsol": -3.2, "RPBE": -3.6}}, "in r²SCAN": {"form": "The guest lies 1.17 Å from the nearest site, which is one of Al. Site with no atom of its own within 0.7 Å: Al (1.2 Å from the guest).", "guest's nearest atoms' distances, Å": {"Ti": [1.97, 1.97, 1.97]}, "guest's Bader charge, e": -1.25, "guest's Bader volume, Å³": 13.7, "quanta of the guest's vibrations, meV": [47, 47, 57], "relaxation volume, Å³": -0.9, "strain energy of the fixed cell, eV": 0.0, "atoms around the guest (x y z from it, Å)": "Ti 0.00 1.67 1.04; Ti 1.45 -0.83 1.04; Ti -1.45 -0.83 1.04; C 1.53 0.88 2.26; C -1.53 0.88 2.26; C 0.00 -1.76 2.26; Al 1.57 -2.77 -1.18; Al -1.61 2.75 -1.18; Al -1.57 -2.77 -1.18; Al -3.19 0.02 -1.18; Al 1.61 2.75 -1.18; Al 3.19 0.02 -1.18; Ti 0.00 0.00 3.45"}}, "at the C vacancy": {"lone vacancy's formation energy, eV": {"r²SCAN": 3.38, "r²SCAN+rVV10": 3.4, "PBEsol": 3.17, "RPBE": 3.0}, "solution energy, with the making of the vacancy, eV": {"from O₂ gas": {"static": {"r²SCAN": -3.63, "r²SCAN+rVV10": -3.78, "PBEsol": -3.77, "RPBE": -3.0}, "with zero-point energies": {"r²SCAN": -3.59, "r²SCAN+rVV10": -3.75, "PBEsol": -3.73, "RPBE": -2.96}}, "from H₂O, leaving H₂": {"static": {"r²SCAN": -1.14, "r²SCAN+rVV10": -1.29, "PBEsol": -1.13, "RPBE": -0.63}, "with zero-point energies": {"r²SCAN": -1.36, "r²SCAN+rVV10": -1.51, "PBEsol": -1.35, "RPBE": -0.84}}}, "binding energy, eV": {"static": {"r²SCAN": 2.97, "r²SCAN+rVV10": 3.01, "PBEsol": 3.04, "RPBE": 2.71}, "with zero-point energies": {"r²SCAN": 2.96, "r²SCAN+rVV10": 3.0, "PBEsol": 3.03, "RPBE": 2.7}}, "agreement": "r²SCAN, r²SCAN+rVV10, PBEsol and RPBE put the static binding energy from 2.71 to 3.04 eV, a spread of 11% of r²SCAN's value.", "log₁₀ of the vacancies per host atom that would trap half of the guests": {"100 °C": {"r²SCAN": -40.5, "r²SCAN+rVV10": -41.1, "PBEsol": -41.5, "RPBE": -36.9}, "400 °C": {"r²SCAN": -22.7, "r²SCAN+rVV10": -23.0, "PBEsol": -23.2, "RPBE": -20.7}, "800 °C": {"r²SCAN": -14.4, "r²SCAN+rVV10": -14.6, "PBEsol": -14.7, "RPBE": -13.1}}, "in r²SCAN": {"form": "The guest is on a site of C, 0.0 Å from its centre.", "guest's nearest atoms' distances, Å": {"Ti": [2.11, 2.11, 2.11, 2.11, 2.11, 2.11]}, "guest's Bader charge, e": -1.46, "guest's Bader volume, Å³": 10.1, "quanta of the guest's vibrations, meV": [51, 60, 60], "relaxation volume, Å³": -5.3, "strain energy of the fixed cell, eV": 0.01, "atoms around the guest (x y z from it, Å)": "Ti 0.00 -1.77 -1.16; Ti -1.53 0.89 -1.16; Ti 1.53 0.89 -1.16; Ti -1.53 -0.89 1.16; Ti 1.53 -0.89 1.16; Ti 0.00 1.77 1.16; C 1.52 -2.63 0.00; C -1.52 2.63 0.00; C -1.52 -2.63 0.00; C -3.04 0.00 0.00; C 1.52 2.63 0.00; C 3.04 0.00 0.00"}}, "at the Ti vacancy": {"lone vacancy's formation energy, eV": {"r²SCAN": 4.54, "r²SCAN+rVV10": 4.66, "PBEsol": 4.5, "RPBE": 4.2}, "solution energy, with the making of the vacancy, eV": {"from O₂ gas": {"static": {"r²SCAN": -0.18, "r²SCAN+rVV10": -0.18, "PBEsol": 0.0, "RPBE": 0.22}, "with zero-point energies": {"r²SCAN": -0.16, "r²SCAN+rVV10": -0.16, "PBEsol": 0.02, "RPBE": 0.25}}, "from H₂O, leaving H₂": {"static": {"r²SCAN": 2.31, "r²SCAN+rVV10": 2.3, "PBEsol": 2.63, "RPBE": 2.59}, "with zero-point energies": {"r²SCAN": 2.08, "r²SCAN+rVV10": 2.07, "PBEsol": 2.41, "RPBE": 2.37}}}, "binding energy, eV": {"static": {"r²SCAN": 0.68, "r²SCAN+rVV10": 0.68, "PBEsol": 0.61, "RPBE": 0.69}, "with zero-point energies": {"r²SCAN": 0.68, "r²SCAN+rVV10": 0.68, "PBEsol": 0.61, "RPBE": 0.69}}, "agreement": "r²SCAN, r²SCAN+rVV10, PBEsol and RPBE put the static binding energy from 0.61 to 0.69 eV, a spread of 12% of r²SCAN's value.", "log₁₀ of the vacancies per host atom that would trap half of the guests": {"100 °C": {"r²SCAN": -9.8, "r²SCAN+rVV10": -9.7, "PBEsol": -8.8, "RPBE": -10.0}, "400 °C": {"r²SCAN": -5.7, "r²SCAN+rVV10": -5.7, "PBEsol": -5.2, "RPBE": -5.8}, "800 °C": {"r²SCAN": -3.8, "r²SCAN+rVV10": -3.8, "PBEsol": -3.5, "RPBE": -3.9}}, "the lone vacancy, in r²SCAN": "Its lowest form found isn't the plain one. Site with no atom of its own within 0.7 Å: Al (2.9 Å from the emptied site). An atom of Al (0.1 Å from the emptied site) stands on a site of Ti.", "in r²SCAN": {"form": "The guest lies 1.17 Å from the nearest site, which is one of Al. Site with no atom of its own within 0.7 Å: Al (1.2 Å from the guest). An atom of Al (4.0 Å from the guest) stands on a site of Ti.", "guest's nearest atoms' distances, Å": {"Ti": [1.96, 1.98, 1.98]}, "guest's Bader charge, e": -1.25, "guest's Bader volume, Å³": 13.8, "quanta of the guest's vibrations, meV": [46, 47, 57], "relaxation volume, Å³": -2.3, "strain energy of the fixed cell, eV": 0.0, "atoms around the guest (x y z from it, Å)": "Ti 0.00 1.65 -1.06; Ti 1.45 -0.85 -1.04; Ti -1.45 -0.85 -1.04; C 1.53 0.86 -2.27; C -1.53 0.86 -2.27; C 0.00 -1.78 -2.26; Al -3.20 -0.01 1.17; Al 3.20 -0.01 1.17; Al 1.57 -2.79 1.18; Al -1.57 -2.79 1.18; Al -1.67 2.73 1.17; Al 1.67 2.73 1.17; Ti 0.00 -0.03 -3.45"}}}, "run_times": ["a perfect crystal, relaxed in r²SCAN in VASP, 5 runs (1 to 8 atoms): 50 to 968 s each on 32 vCPUs (AMD EPYC).", "a perfect crystal, relaxed in PBEsol in VASP, 4 runs (1 to 8 atoms): 27 to 442 s each on 32 vCPUs (AMD EPYC).", "a perfect crystal, relaxed in RPBE in VASP, 4 runs (1 to 8 atoms): 27 to 431 s each on 32 vCPUs (AMD EPYC, Intel Xeon).", "a perfect crystal, relaxed in r²SCAN+rVV10 in VASP, 4 runs (1 to 8 atoms): 52 to 837 s each on 32 vCPUs (AMD EPYC).", "a reference gas, relaxed in r²SCAN in VASP, with its vibrations, 3 runs (2 to 3 atoms): 197 to 478 s each on 16 vCPUs (AMD EPYC).", "a reference gas, relaxed in PBEsol in VASP, with its vibrations, 3 runs (2 to 3 atoms): 195 to 297 s each on 16 vCPUs (AMD EPYC, Intel Xeon).", "a reference gas, relaxed in RPBE in VASP, with its vibrations, 3 runs (2 to 3 atoms): 90 to 297 s each on 16 vCPUs (AMD EPYC, Intel Xeon).", "a reference gas, relaxed in r²SCAN+rVV10 in VASP, with its vibrations, 3 runs (2 to 3 atoms): 550 to 1,077 s each on 16 vCPUs (AMD EPYC).", "single points in r²SCAN and r²SCAN+rVV10 in VASP, with Bader charges by critic2, and r²SCAN's levels on the fine mesh, 11 runs (127 to 129 atoms): 1,957 to 7,160 s each on 32 vCPUs (AMD EPYC, Intel Xeon).", "a PBEsol single point in VASP, on the coarse mesh, 11 runs (127 to 129 atoms): 677 to 1,115 s each on 16 vCPUs (AMD EPYC, Intel Xeon).", "a RPBE single point in VASP, on the coarse mesh, 11 runs (127 to 129 atoms): 880 to 1,408 s each on 16 vCPUs (AMD EPYC, Intel Xeon).", "a search for forms and paths with the learned potential PET-OMat-S 1.0, which only proposes structures (129 atoms): 1,712 s on 8 vCPUs (AMD EPYC).", "a search for forms and paths with the learned potential PET-MAD-S 1.6, which only proposes structures (129 atoms): 1,897 s on 8 vCPUs (AMD EPYC).", "the choice of the next runs, with any further paths from the learned potential PET-OMat-S 1.0, 4 runs: 4 to 5 s each on 4 vCPUs (AMD EPYC).", "a r²SCAN single point in VASP, to screen a proposed structure, 57 runs (127 to 129 atoms): 536 to 1,830 s each on 16 vCPUs (AMD EPYC, Intel Xeon).", "a r²SCAN relaxation in VASP, with the guest's force constants, 7 runs (128 to 129 atoms): 1,910 to 3,173 s each on 32 vCPUs (AMD EPYC, Intel Xeon).", "a r²SCAN search for a saddle in VASP, with the guest's force constants and a descent to its ends, 3 runs (129 atoms): 4,066 to 8,231 s each on 32 vCPUs (AMD EPYC, Intel Xeon).", "PBEsol single points in VASP, with and without spin, 5 runs (128 to 129 atoms): 1,661 to 2,392 s each on 16 vCPUs (AMD EPYC).", "a search for single sites' forms with the learned potential PET-MAD-S 1.6, which only proposes structures, 3 runs (127 atoms): 262 to 578 s each on 4 vCPUs (AMD EPYC).", "a search for single sites' forms with the learned potential PET-OMat-S 1.0, which only proposes structures, 6 runs (127 atoms): 17 to 530 s each on 4 vCPUs (AMD EPYC, Intel Xeon).", "a r²SCAN relaxation in VASP, 3 runs (127 atoms): 883 to 1,809 s each on 32 vCPUs (AMD EPYC).", "a search for the guest's forms at a vacancy with the learned potential PET-OMat-S 1.0, which only proposes structures, 6 runs (128 atoms): 128 to 266 s each on 8 vCPUs (AMD EPYC, Intel Xeon).", "a search for the guest's forms at a vacancy with the learned potential PET-MAD-S 1.6, which only proposes structures, 3 runs (128 atoms): 116 to 332 s each on 8 vCPUs (AMD EPYC)."]}